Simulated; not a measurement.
{"formula": "Mg2Ag3Ge", "space_group": "P6_3/mmc", "property": "orbital make-up of the electronic states", "method": {"name": "r²SCAN, with Löwdin's projections of the states", "program": "our DFT code", "known_error": "In our tests on 61 crystals, our DFT code and VASP agreed within 0.05 eV on a centre and 1 point on a share nine times in ten, but another choice of orbitals often changes a share by 10 to 60% of itself, and typically moves a centre by 0.1 eV, or by 0.3 for an early metal's d and 0.7 for a metal's p."}, "notes": ["Our DFT code projects the states on free atoms' orbitals, made orthogonal by Löwdin's method, and our own script averages over energy, so counts and shares are approximate.", "A shell's centre is the mean energy of the middle 80% of its filled states, over all its element's atoms, and its marks are the means around their 10% and 90% points. Its count includes its share of the bonds, so a formally empty shell has one too.", "Energies are from the Fermi level, and states are counted down to −12 eV, or −17 for Ge 4s and Ge 4p. A shell may have gaps between its marks, so its centre is a mean and needn't be a level. Weight in a distant band can pull a mark far out, and the centre too.", "Densities of states are of both spins, and are converged to about 5%, except beside narrow peaks and in dips. Those at the Fermi level are averaged over about 0.1 eV, so beside a steep edge they take in its tail."], "caution": "Some of these results are doubtful; see the notes after them.", "structure": {"cell": {"a": 5.493, "c": 8.51}, "sites": [["Mg", "4f", "1/3", "2/3", 0.0594], ["Ag", "6h", 0.8301, 0.6602, 0.25], ["Ge", "2a", 0, 0, 0]], "relaxed_in": "r²SCAN", "starting_structure": "a guess, made by putting other elements into another crystal's structure, and relaxing or resizing it with learned potentials"}, "values": {"filled_shells": {"Ag 4d": {"electrons_per_atom": 9.8, "centre_eV": -5.48, "lower_mark_eV": -6.7, "upper_mark_eV": -4.2}, "Ge 4s": {"electrons_per_atom": 1.7, "centre_eV": -8.84, "lower_mark_eV": -10.5, "upper_mark_eV": -2.8}, "Ge 4p": {"electrons_per_atom": 3.8, "centre_eV": -3.35, "lower_mark_eV": -6.7, "upper_mark_eV": -0.7}}, "states_at_the_fermi_level_per_eV_per_atom": 0.23, "mean_states_per_eV_per_atom_in_ranges_from_the_fermi_level": {"−1.5 to 0 eV": 0.27, "−0.3 to 0 eV": 0.24, "0 to 0.3 eV": 0.27, "0 to 1.5 eV": 0.28}, "shares_at_the_fermi_level_percent": {"Ge 4p": 35, "Ag 4d": 9, "Ge 4s": 2, "the rest": 54}, "states_at_the_fermi_level_per_eV_per_atom_of_its_element": {"Ag 4d": 0.042, "Ge 4s": 0.027, "Ge 4p": 0.48}}, "ground_state": {"method": "r²SCAN", "program": "our DFT code", "energy_above_hull_meV_per_atom": 99, "magnetic_order": "none"}, "notes_on_the_results": {"notes": ["Within 1.5 eV of the Fermi level the density of states, per eV and atom and averaged over about 0.1 eV, is highest (0.40) at the lower end of that range. Within 1.5 eV of the Fermi level it is lowest (0.20) at −0.40 eV.", "The rest of the states lies in shells that aren't named, such as most elements' outer s, or in no orbital, as between the atoms. At the Fermi level it is so large that the named shells are a poor description. Most metals' empty p shells aren't projected on, so their neighbours' counts and shares take in part of that weight."]}, "run_times": {"this_property": ["Our DFT code, r²SCAN single point with density of states (12 atoms, 256 k-points, 1,568-point k-mesh for the density of states): 33 s on 16 vCPUs (Intel Xeon)."]}}